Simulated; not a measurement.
{"formula": "VTc2Se4", "space_group": "P1", "property": "Bader charges", "method": {"name": "r²SCAN, with Bader's analysis of the density", "program": "our DFT code", "known_error": "In our tests on over 100 crystals, our DFT code's and VASP's mean charges of an element differed by 0.01 e in the median, and by about 0.3 e at most, in perchlorates, where our DFT code's match a calculation with all the electrons."}, "notes": ["Sites are numbered by element in the order of the structure's list, and are given only where an element's atoms differ by 0.05 e or more.", "A Bader charge is not an oxidation state: in a salt it's usually smaller, and in an alloy it also counts how the atoms share the space.", "Our own script averages the atoms' charges, and gives any maximum of the density on a bond between two like atoms of a non-metal or metalloid to those atoms.", "Electrons between the atoms, as in an electride, count as an atom's unless the density has a maximum there."], "caution": "The crystal's structure or ground state is in some doubt; see the notes after the results.", "values": {"mean_charges_e": {"V": 1.27, "Tc": 0.54, "Se": -0.59}, "charges_of_unlike_sites_e": {"Tc1": 0.59, "Tc2": 0.59, "Tc3": 0.49, "Tc4": 0.48, "Se1": -0.65, "Se2": -0.67, "Se3": -0.42, "Se4": -0.59, "Se5": -0.59, "Se6": -0.61, "Se7": -0.56, "Se8": -0.58}, "mean_basin_volumes_Å3": {"V": 9.4, "Tc": 14.1, "Se": 27.5}}, "structure": {"cell": {"a": 6.631, "b": 6.671, "c": 6.709, "alpha": 93.55, "beta": 93.61, "gamma": 93.39}, "sites": [["V", "1a", 0, 0, 0], ["V", "1a", 0.1412, 0.1829, 0.6761], ["Tc", "1a", 0.0416, 0.3496, 0.2065], ["Tc", "1a", 0.1796, 0.5235, 0.8987], ["Tc", "1a", 0.3429, 0.2087, 0.0289], ["Tc", "1a", 0.8389, 0.3044, 0.8582], ["Se", "1a", 0.2029, 0.0349, 0.3202], ["Se", "1a", 0.3093, 0.8857, 0.8132], ["Se", "1a", 0.3755, 0.5418, 0.2268], ["Se", "1a", 0.4674, 0.3758, 0.7201], ["Se", "1a", 0.7144, 0.1344, 0.1673], ["Se", "1a", 0.8212, 0.9704, 0.6669], ["Se", "1a", 0.8662, 0.6348, 0.0647], ["Se", "1a", 0.9681, 0.4889, 0.5696]], "relaxed_in": "r²SCAN", "starting_structure": "a guess, made by putting other elements into another crystal's structure, and relaxing or resizing it with learned potentials"}, "ground_state": {"method": "r²SCAN", "program": "our DFT code", "energy_above_hull_meV_per_atom": 0, "magnetic_order": "none"}, "notes_on_the_results": {"notes": ["The remaining notes are on the crystal's structure and ground state.", "The ground state's bands, in r²SCAN, touch or overlap only slightly, and that functional can close a real gap."]}, "run_times": {"this_property": ["Our DFT code, r²SCAN single point with Bader charges (14 atoms, 360 k-points): 1.9 min on 16 vCPUs (AMD EPYC)."]}}